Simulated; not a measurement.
{"material": "Fm-3m RbH(100) on F-43m ZnS(100)", "family": "junctions of semiconductors and insulators", "design": {"substrate": "ZnS", "film": "RbH", "fit": 1}, "method": "One abrupt interface between two stoichiometric slabs in vacuum, at 0 K, with the film strained to the substrate. Indices are on the axes of each space group's standard setting. Each crystal was relaxed beforehand in r²SCAN+rVV10 in VASP. The learned potential PET-MAD ranked its faces and endings, and with D3 chose the arrangement, and but for magnetic metals and some other magnets set the film's thinning and inner displacements and each slab's far face, which DFT holds as they are. r²SCAN+rVV10 in our DFT code (PAW, 480 eV, dipole correction) relaxed up to 6 Å on each side of the interface, and the same atoms of each slab alone, for up to three pairs of endings. The values are those of the pair with the highest work of separation less the cost of its two cuts, which is the potential's less what the bare slabs gain in DFT. Band edges are those of the unstrained bulk crystals in HSE06, plus any spin–orbit shift from r²SCAN in VASP, lined up by the atoms' potentials in each slab's middle, and followed to the interface along any field there.", "check_against_measurements": {"summary": "The valence offsets were compared with published measurements on 103 pairs, whatever face was measured, and the conduction offsets on 40, many of them derived from measured gaps. They were 0.91 and 0.93 eV off (root mean square). Half of the valence offsets were within 0.38 eV, but 19 missed by over 1 eV, and the worst by 3.9 eV. Sorted afterwards, those with a face that is said to be made neutral by a partly filled plane, or with a warning of a field, did no better than predicting no change, and those with a gap of over 6 eV were about 1.2 eV off. The work and the dipole are unchecked. About a fifth of the library was added after this comparison: most of its magnets, ordered alloys and semimetals, every crystal of over 24 atoms, and those with Pr, Nd or a noble gas.", "properties": {"valence offset": {"bar": "missed, with a mean error in a change of 0.92 eV, against a bar of 0.35 and 1.76 for predicting no change", "least_change_taken_as_resolved": "0.95 eV"}, "conduction offset": {"bar": "missed, with a mean error in a change of 0.70 eV, against a bar of 0.35 and 1.42 for predicting no change", "least_change_taken_as_resolved": "0.95 eV"}}}, "known_limit": "Our DFT code often warns that a k-mesh, which is shifted off Γ, lacks the crystal's symmetry. For 107 bulk crystals with that warning, the HSE06 gaps were within 0.1 eV of VASP's. Its effect on the slabs is untested.", "warnings": ["Nothing tests how far the two crystals would react in time, or whether this interface could be grown. Other faces, endings or oxygen contents can give very different values."], "caution": "Some of these results are doubtful; see the notes after them.", "substrate": {"formula": "ZnS", "space_group": "F-43m", "lattice_lengths_A": [5.37, 5.37, 5.37], "face": "(100)", "cells_in_the_ending": 2, "outer_planes_before_relaxing": "Zn, S₂ at 1.3 Å, Zn₂ at 2.7 Å", "on_the_relaxed_bare_face": "each element's outermost atom lies at a depth of 0.0 Å for Zn and 0.2 Å for S", "hse06_gap_eV": 3.4, "r2scan_rvv10_gap_without_spin_orbit_coupling_eV": 2.7, "spin_orbit_coupling_included": true, "bare_ionisation_energy_eV": 6.3, "bare_electron_affinity_eV": 2.89}, "film": {"formula": "RbH", "space_group": "Fm-3m", "lattice_lengths_A": [5.961, 5.961, 5.961], "face": "(100)", "cells_in_the_ending": 1, "outer_planes_before_relaxing": "RbH, RbH at 3.0 Å", "on_the_relaxed_bare_face": "each element's outermost atom lies at a depth of 0.0 Å for Rb and 0.1 Å for H", "note": "The lattice lengths are the unstrained crystal's, and the bare levels the strained film's.", "hse06_gap_eV": 3.9, "r2scan_rvv10_gap_without_spin_orbit_coupling_eV": 3.24, "spin_orbit_coupling_included": true, "bare_ionisation_energy_eV": 4.04, "bare_electron_affinity_eV": 0.14}, "fit": "8 cells of RbH(100) on 10 of ZnS(100), with [010] along [02-1], in 144.2 Å² and 252 atoms; the film is strained by +0.7% and +0.7% in the plane and +0.0% along its normal", "values": {"valence_offset_eV": 0.68, "conduction_offset_eV": 1.17, "work_of_separation_J_per_m2": 0.71, "shortest_distance_across_A": 1.61, "interface_dipole_eV": -1.58, "alignment": "staggered (type II), with the lower conduction edge in ZnS and the higher valence edge in RbH"}, "standard_errors": {}, "definitions": {"valence_offset_eV": "The film's valence edge less the substrate's.", "conduction_offset_eV": "The film's conduction edge less the substrate's.", "work_of_separation_J_per_m2": "The energy to part the interface into two relaxed slabs, with the film still strained.", "shortest_distance_across_A": "The shortest distance between an atom of the substrate and one of the film.", "interface_dipole_eV": "How far joining raises the film's levels against the substrate's, from where a common vacuum level puts them."}, "search": ["the learned potential PET-MAD, with D3's dispersion, relaxed 32 placings of 2 pairs of endings, and has a work of separation of 0.78 J/m² for this one", "ZnS(100) is made neutral by a partly filled outer plane, and ends, before relaxing and in 2 cells of its face, in Zn, S₂ at 1.3 Å, Zn₂ at 2.7 Å", "RbH ends, before relaxing and in one cell of its face, in RbH, RbH at 3.0 Å"], "other_endings": ["in the same DFT with ZnS ending in S, Zn₂ at 1.3 Å, S₂ at 2.7 Å, which ranks 0.86 J/m² behind: valence offset +3.02 eV, conduction offset +3.52 eV, dipole −1.01 eV and work of separation 0.14 J/m², with a bare ionisation energy of 8.08 eV for ZnS and Rb–S nearest across (its joined cell's furthest atom, of Zn, moved 0.48 Å; less sure, for charge in r²SCAN's own bands)"], "bonding": "shortest distance across 1.61 Å (H–Zn, the film's atom first); contacts within 1.17 times their covalent radii and 0.7 Å of both atoms' shortest: H–Zn 2.1 per nm² at 1.61–1.62 Å, Rb–S 9.0 per nm² at 3.23–3.62 Å, Rb–Zn 2.1 per nm² at 3.54–3.90 Å", "structure": {"cell_A": [[-3.798, 11.392, 0.0], [-11.392, -3.798, 0.0], [0.0, 0.0, 50.4]], "symbols": "Zn S S Zn Zn S S Zn Zn S S Zn Zn S S Zn Zn S S Zn Zn S S Zn Zn S S Zn Zn S S Zn Zn S S Zn Zn S S Zn Zn S S Zn Zn S S Zn Zn S S Zn Zn S S Zn Zn S S Zn Zn S S Zn Zn S S Zn Zn S S Zn Zn S S Zn Zn S S Zn Zn S S Zn Zn S S Zn Zn S S Zn Zn S S Zn Zn S S Zn Zn S S Zn Zn S S Zn Zn S S Zn Zn S S Zn Zn S S Zn Zn S S Zn Zn S S Zn Zn S S Zn Zn S S Zn Zn S S Zn Rb H Rb H Rb H Rb H Rb H Rb H Rb H Rb H Rb H Rb H Rb H Rb H Rb H Rb H Rb H Rb H Rb H Rb H Rb H Rb H Rb H Rb H Rb H Rb H Rb H Rb H Rb H Rb H Rb H Rb H Rb H Rb H Rb H Rb H Rb H Rb H Rb H Rb H Rb H Rb H Rb H Rb H Rb H Rb H Rb H Rb H Rb H Rb H Rb H Rb H Rb H Rb H Rb H Rb H Rb H Rb H", "substrate_atoms": 140, "positions_from_the_learned_potential_A": [[-5.7, 1.9, 6.51], [-7.81, 1.9, 6.71], [-7.39, 5.7, 6.71], [-7.6, 0.0, 8.1], [-7.6, 3.8, 8.1], [-5.7, 3.78, 9.45], [-9.5, 3.82, 9.45], [-5.7, 1.9, 10.81], [-9.49, 1.9, 10.79], [-7.6, 1.9, 12.13], [-7.6, 5.7, 12.13], [-11.39, 3.8, 13.47], [-7.6, 3.8, 13.47], [-5.7, 3.8, 14.82], [-9.49, 3.8, 14.82], [-5.7, 1.9, 16.16], [-9.49, 1.9, 16.16], [-7.6, 1.9, 17.5], [-7.6, 5.7, 17.5], [-11.38, 3.8, 18.83], [-7.57, 3.81, 18.82], [-5.69, 3.86, 20.16], [-9.47, 3.87, 20.14], [-9.46, 5.74, 21.56], [-9.43, 2.09, 21.56], [-7.64, 1.93, 22.98], [-7.57, 5.91, 22.91], [-7.89, 3.96, 23.94], [-9.5, 5.7, 6.51], [-11.61, 5.7, 6.71], [-7.39, -1.9, 6.71], [-11.39, 3.8, 8.1], [-11.39, 7.6, 8.1], [-9.5, 7.58, 9.45], [-13.29, 7.61, 9.45], [-9.49, 5.7, 10.81], [-13.29, 5.7, 10.79], [-11.39, 5.7, 12.13], [-7.6, -1.9, 12.13], [0.0, 0.0, 13.47], [-11.39, 7.6, 13.47], [-9.49, 7.6, 14.82], [-13.29, 7.6, 14.82], [-9.49, 5.7, 16.16], [-13.29, 5.7, 16.16], [-11.39, 5.7, 17.5], [-7.6, -1.9, 17.5], [-0.02, -0.0, 18.84], [-11.4, 7.58, 18.82], [-9.51, 7.58, 20.15], [-13.29, 7.53, 20.14], [-9.39, -2.11, 21.59], [-13.23, 5.64, 21.53], [-11.34, 5.52, 22.89], [-7.62, -1.97, 23.04], [-11.86, 7.4, 23.97], [-9.5, -1.9, 6.51], [-11.61, -1.9, 6.71], [-11.19, 1.9, 6.71], [-0.0, 0.0, 8.1], [-11.39, 0.0, 8.1], [-9.5, -0.01, 9.45], [-1.9, 3.82, 9.45], [-9.49, -1.9, 10.81], [-1.9, 1.9, 10.79], [-11.39, -1.9, 12.13], [-11.39, 1.9, 12.13], [-3.8, 3.8, 13.47], [-11.39, 0.0, 13.47], [-9.49, 0.0, 14.82], [-1.9, 3.8, 14.82], [-9.49, -1.9, 16.16], [-1.9, 1.9, 16.16], [-11.39, -1.9, 17.5], [-11.39, 1.9, 17.5], [-3.78, 3.8, 18.84], [-11.36, 0.0, 18.81], [-9.51, -0.01, 20.3], [-1.85, 3.8, 20.19], [-1.97, 5.76, 21.51], [-1.9, 1.89, 21.53], [-11.39, -2.09, 22.91], [-11.43, 2.03, 22.84], [-11.15, -0.03, 22.23], [-1.9, 5.7, 6.51], [-4.01, 5.7, 6.71], [-3.59, 9.5, 6.71], [-3.8, 3.8, 8.1], [-3.8, 7.6, 8.1], [-13.29, 3.78, 9.45], [-5.7, 7.61, 9.45], [-13.29, 1.9, 10.81], [-5.7, 5.7, 10.79], [-3.8, 5.7, 12.13], [-3.8, 9.49, 12.13], [-7.6, 7.6, 13.47], [-3.8, 7.6, 13.47], [-13.29, 3.8, 14.82], [-5.7, 7.6, 14.82], [-1.9, 5.7, 16.16], [-5.7, 5.7, 16.16], [-3.8, 5.7, 17.5], [-3.8, 9.49, 17.5], [-7.59, 7.6, 18.84], [-3.8, 7.6, 18.82], [-13.3, 3.8, 20.13], [-5.68, 7.57, 20.15], [-5.6, 9.35, 21.59], [-5.68, 5.73, 21.57], [-3.79, 5.59, 22.92], [-3.71, 9.53, 22.89], [-3.33, 7.56, 23.89], [-5.7, 9.5, 6.51], [-7.81, 9.5, 6.71], [-3.59, 1.9, 6.71], [-7.6, 7.6, 8.1], [-3.8, 0.0, 8.1], [-1.9, -0.01, 9.45], [-5.7, 0.02, 9.45], [-5.7, 9.5, 10.81], [-5.7, -1.9, 10.79], [-7.6, 9.49, 12.13], [-3.8, 1.9, 12.13], [-7.6, -0.0, 13.47], [-3.8, 0.0, 13.47], [-1.9, 0.0, 14.82], [-5.7, 0.0, 14.82], [-5.7, 9.49, 16.16], [-5.7, -1.9, 16.16], [-7.6, 9.49, 17.5], [-3.8, 1.9, 17.5], [-7.59, 0.0, 18.86], [-3.84, -0.0, 18.83], [-1.95, -0.05, 20.23], [-5.69, 0.01, 20.32], [-5.8, 2.11, 21.62], [-9.58, 9.3, 21.65], [-7.56, 9.37, 22.89], [-3.81, 2.06, 22.9], [-3.95, 0.01, 22.16], [-11.17, 3.96, 43.89], [-8.32, 4.9, 43.82], [-8.31, 4.92, 40.91], [-11.17, 3.96, 40.93], [-11.17, 3.96, 37.93], [-8.32, 4.91, 37.93], [-8.32, 4.91, 34.95], [-11.17, 3.96, 34.95], [-11.17, 3.96, 31.97], [-8.32, 4.91, 31.97], [-8.3, 4.81, 28.98], [-11.25, 4.06, 28.84], [-11.18, 3.66, 25.66], [-8.25, 4.1, 25.5], [-9.27, -1.74, 43.89], [-6.42, -0.8, 43.82], [-6.41, -0.78, 40.91], [-9.27, -1.74, 40.93], [-9.27, -1.74, 37.93], [-6.42, -0.79, 37.93], [-6.42, -0.79, 34.95], [-9.27, -1.74, 34.95], [-9.27, -1.74, 31.97], [-6.42, -0.79, 31.97], [-6.38, -0.9, 29.06], [-9.28, -1.74, 29.0], [-9.57, -1.34, 25.72], [-6.14, -1.04, 26.38], [-7.37, 2.06, 43.89], [-4.52, 3.0, 43.82], [-4.51, 3.02, 40.91], [-7.37, 2.06, 40.93], [-7.37, 2.06, 37.93], [-4.52, 3.01, 37.93], [-4.52, 3.01, 34.95], [-7.37, 2.06, 34.95], [-7.37, 2.06, 31.97], [-4.52, 3.01, 31.97], [-4.46, 2.99, 29.0], [-7.39, 2.02, 29.1], [-7.18, 1.5, 26.18], [-4.68, 3.09, 26.29], [-5.47, 5.86, 43.89], [-2.63, 6.8, 43.82], [-2.61, 6.82, 40.91], [-5.47, 5.86, 40.93], [-5.47, 5.86, 37.93], [-2.62, 6.81, 37.93], [-2.62, 6.81, 34.95], [-5.47, 5.86, 34.95], [-5.47, 5.86, 31.97], [-2.62, 6.81, 31.97], [-2.7, 6.85, 28.96], [-5.51, 5.85, 28.97], [-5.56, 5.77, 25.82], [-2.79, 7.46, 25.4], [-9.27, 7.76, 43.89], [-6.42, 8.7, 43.82], [-6.41, 8.72, 40.91], [-9.27, 7.76, 40.93], [-9.27, 7.76, 37.93], [-6.42, 8.71, 37.93], [-6.42, 8.71, 34.95], [-9.27, 7.76, 34.95], [-9.27, 7.76, 31.97], [-6.42, 8.71, 31.97], [-6.46, 8.74, 28.99], [-9.25, 7.56, 29.03], [-8.88, 8.0, 25.47], [-6.22, 8.57, 26.27], [-3.57, 0.16, 43.89], [-0.73, 1.1, 43.82], [-0.71, 1.12, 40.91], [-3.57, 0.16, 40.93], [-3.57, 0.16, 37.93], [-0.72, 1.11, 37.93], [-0.72, 1.11, 34.95], [-3.57, 0.16, 34.95], [-3.57, 0.16, 31.97], [-0.72, 1.11, 31.97], [-0.8, 1.31, 29.05], [-3.56, 0.15, 29.07], [-3.58, 0.24, 25.83], [-0.92, 1.43, 26.36], [-1.67, 3.96, 43.89], [-10.22, 1.1, 43.82], [-10.21, 1.12, 40.91], [-1.67, 3.96, 40.93], [-1.67, 3.96, 37.93], [-10.22, 1.11, 37.93], [-10.22, 1.11, 34.95], [-1.67, 3.96, 34.95], [-1.67, 3.96, 31.97], [-10.22, 1.11, 31.97], [-10.32, 1.1, 29.01], [-1.77, 4.16, 29.19], [-1.92, 3.76, 25.19], [-10.23, 1.22, 26.33], [-3.57, 9.65, 43.89], [-12.12, 6.8, 43.82], [-12.11, 6.82, 40.91], [-3.57, 9.66, 40.93], [-3.57, 9.66, 37.93], [-12.12, 6.81, 37.93], [-12.12, 6.81, 34.95], [-3.57, 9.66, 34.95], [-3.57, 9.66, 31.97], [-12.12, 6.81, 31.97], [-12.1, 6.9, 28.91], [-3.5, 9.73, 28.98], [-3.89, 10.23, 26.02], [-12.35, 7.31, 25.49]], "relaxed_positions_A": [[-5.7, 1.9, 6.51], [-7.81, 1.9, 6.71], [-7.39, 5.7, 6.71], [-7.6, 0.0, 8.1], [-7.6, 3.8, 8.1], [-5.7, 3.78, 9.45], [-9.5, 3.82, 9.45], [-5.7, 1.9, 10.81], [-9.49, 1.9, 10.79], [-7.6, 1.9, 12.13], [-7.6, 5.7, 12.13], [-11.39, 3.8, 13.47], [-7.6, 3.8, 13.47], [-5.7, 3.8, 14.82], [-9.49, 3.8, 14.82], [-5.7, 1.9, 16.16], [-9.49, 1.9, 16.16], [-7.6, 1.9, 17.5], [-7.6, 5.7, 17.5], [-11.38, 3.8, 18.84], [-7.57, 3.81, 18.83], [-5.69, 3.85, 20.17], [-9.46, 3.86, 20.14], [-9.46, 5.74, 21.55], [-9.42, 2.04, 21.52], [-7.63, 1.92, 22.98], [-7.57, 5.92, 22.91], [-7.92, 3.96, 23.91], [-9.5, 5.7, 6.51], [-11.61, 5.7, 6.71], [-7.39, -1.9, 6.71], [-11.39, 3.8, 8.1], [-11.39, 7.6, 8.1], [-9.5, 7.58, 9.45], [-13.29, 7.61, 9.45], [-9.49, 5.7, 10.81], [-13.29, 5.7, 10.79], [-11.39, 5.7, 12.13], [-7.6, -1.9, 12.13], [0.0, 0.0, 13.47], [-11.39, 7.6, 13.47], [-9.49, 7.6, 14.82], [-13.29, 7.6, 14.82], [-9.49, 5.7, 16.16], [-13.29, 5.7, 16.16], [-11.39, 5.7, 17.5], [-7.6, -1.9, 17.5], [-0.01, -0.0, 18.84], [-11.4, 7.59, 18.82], [-9.51, 7.58, 20.14], [-13.29, 7.55, 20.15], [-9.4, -2.03, 21.55], [-13.24, 5.65, 21.53], [-11.34, 5.5, 22.88], [-7.63, -1.95, 23.02], [-11.86, 7.4, 23.93], [-9.5, -1.9, 6.51], [-11.61, -1.9, 6.71], [-11.19, 1.9, 6.71], [-0.0, 0.0, 8.1], [-11.39, 0.0, 8.1], [-9.5, -0.01, 9.45], [-1.9, 3.82, 9.45], [-9.49, -1.9, 10.81], [-1.9, 1.9, 10.79], [-11.39, -1.9, 12.13], [-11.39, 1.9, 12.13], [-3.8, 3.8, 13.47], [-11.39, 0.0, 13.47], [-9.49, 0.0, 14.82], [-1.9, 3.8, 14.82], [-9.49, -1.9, 16.16], [-1.9, 1.9, 16.16], [-11.39, -1.9, 17.5], [-11.39, 1.9, 17.5], [-3.79, 3.8, 18.84], [-11.35, 0.0, 18.84], [-9.49, -0.01, 20.27], [-1.86, 3.8, 20.17], [-1.97, 5.74, 21.49], [-1.88, 1.91, 21.51], [-11.37, -2.11, 22.91], [-11.41, 2.11, 22.83], [-11.19, -0.0, 22.65], [-1.9, 5.7, 6.51], [-4.01, 5.7, 6.71], [-3.59, 9.5, 6.71], [-3.8, 3.8, 8.1], [-3.8, 7.6, 8.1], [-13.29, 3.78, 9.45], [-5.7, 7.61, 9.45], [-13.29, 1.9, 10.81], [-5.7, 5.7, 10.79], [-3.8, 5.7, 12.13], [-3.8, 9.49, 12.13], [-7.6, 7.6, 13.47], [-3.8, 7.6, 13.47], [-13.29, 3.8, 14.82], [-5.7, 7.6, 14.82], [-1.9, 5.7, 16.16], [-5.7, 5.7, 16.16], [-3.8, 5.7, 17.5], [-3.8, 9.49, 17.5], [-7.58, 7.6, 18.85], [-3.8, 7.6, 18.82], [-13.29, 3.8, 20.13], [-5.68, 7.56, 20.15], [-5.6, 9.36, 21.58], [-5.68, 5.72, 21.59], [-3.78, 5.58, 22.93], [-3.72, 9.54, 22.9], [-3.3, 7.56, 23.88], [-5.7, 9.5, 6.51], [-7.81, 9.5, 6.71], [-3.59, 1.9, 6.71], [-7.6, 7.6, 8.1], [-3.8, 0.0, 8.1], [-1.9, -0.01, 9.45], [-5.7, 0.02, 9.45], [-5.7, 9.5, 10.81], [-5.7, -1.9, 10.79], [-7.6, 9.49, 12.13], [-3.8, 1.9, 12.13], [-7.6, 0.0, 13.47], [-3.8, 0.0, 13.47], [-1.9, 0.0, 14.82], [-5.7, 0.0, 14.82], [-5.7, 9.49, 16.16], [-5.7, -1.9, 16.16], [-7.6, 9.49, 17.5], [-3.8, 1.9, 17.5], [-7.58, 0.0, 18.87], [-3.83, -0.01, 18.85], [-1.92, -0.05, 20.22], [-5.69, 0.01, 20.31], [-5.79, 2.08, 21.61], [-9.59, 9.33, 21.62], [-7.58, 9.32, 22.89], [-3.79, 2.1, 22.9], [-3.91, 0.01, 22.39], [-11.2, 3.97, 43.91], [-8.35, 4.92, 43.84], [-8.34, 4.93, 40.93], [-11.2, 3.98, 40.95], [-11.2, 3.98, 37.95], [-8.35, 4.93, 37.95], [-8.35, 4.93, 34.97], [-11.2, 3.98, 34.97], [-11.2, 3.98, 31.99], [-8.35, 4.93, 31.99], [-8.32, 4.83, 29.0], [-11.24, 4.06, 28.82], [-11.19, 3.71, 25.71], [-8.3, 4.11, 25.48], [-9.3, -1.72, 43.91], [-6.46, -0.78, 43.84], [-6.44, -0.76, 40.93], [-9.3, -1.72, 40.95], [-9.3, -1.72, 37.95], [-6.45, -0.77, 37.95], [-6.45, -0.77, 34.97], [-9.3, -1.72, 34.97], [-9.3, -1.72, 31.99], [-6.45, -0.77, 31.99], [-6.4, -0.88, 29.1], [-9.29, -1.74, 28.99], [-9.49, -1.42, 25.87], [-6.26, -1.02, 26.38], [-7.4, 2.08, 43.91], [-4.56, 3.02, 43.84], [-4.54, 3.04, 40.93], [-7.4, 2.08, 40.95], [-7.4, 2.08, 37.95], [-4.55, 3.03, 37.95], [-4.55, 3.03, 34.97], [-7.4, 2.08, 34.97], [-7.4, 2.08, 31.99], [-4.55, 3.03, 31.99], [-4.52, 3.01, 29.05], [-7.43, 2.03, 29.1], [-7.24, 1.53, 26.2], [-4.73, 3.08, 26.31], [-5.5, 5.87, 43.91], [-2.66, 6.82, 43.84], [-2.64, 6.83, 40.93], [-5.5, 5.88, 40.95], [-5.5, 5.88, 37.95], [-2.65, 6.83, 37.95], [-2.65, 6.83, 34.97], [-5.5, 5.88, 34.97], [-5.5, 5.88, 31.99], [-2.65, 6.83, 31.99], [-2.7, 6.86, 28.98], [-5.52, 5.87, 28.96], [-5.58, 5.79, 25.82], [-2.76, 7.47, 25.4], [-9.3, 7.77, 43.91], [-6.46, 8.72, 43.84], [-6.44, 8.73, 40.93], [-9.3, 7.77, 40.95], [-9.3, 7.78, 37.95], [-6.45, 8.72, 37.95], [-6.45, 8.72, 34.97], [-9.3, 7.78, 34.97], [-9.3, 7.78, 31.99], [-6.45, 8.72, 31.99], [-6.45, 8.73, 29.02], [-9.26, 7.6, 28.94], [-8.92, 8.0, 25.54], [-6.23, 8.62, 26.28], [-3.61, 0.18, 43.91], [-0.76, 1.12, 43.84], [-0.75, 1.14, 40.93], [-3.6, 0.18, 40.95], [-3.6, 0.18, 37.95], [-0.76, 1.13, 37.95], [-0.76, 1.13, 34.97], [-3.6, 0.18, 34.97], [-3.6, 0.18, 31.99], [-0.76, 1.13, 31.99], [-0.81, 1.27, 29.09], [-3.59, 0.16, 29.06], [-3.61, 0.22, 25.96], [-0.94, 1.37, 26.38], [-1.71, 3.97, 43.91], [-10.25, 1.12, 43.84], [-10.24, 1.14, 40.93], [-1.7, 3.98, 40.95], [-1.7, 3.98, 37.95], [-10.25, 1.13, 37.95], [-10.25, 1.13, 34.97], [-1.7, 3.98, 34.97], [-1.7, 3.98, 31.99], [-10.25, 1.13, 31.99], [-10.33, 1.11, 29.02], [-1.78, 4.12, 29.09], [-1.99, 3.77, 25.43], [-10.34, 1.15, 26.27], [-3.61, 9.67, 43.91], [-12.15, 6.82, 43.84], [-12.14, 6.83, 40.93], [-3.6, 9.67, 40.95], [-3.6, 9.67, 37.95], [-12.15, 6.83, 37.95], [-12.15, 6.83, 34.97], [-3.6, 9.67, 34.97], [-3.6, 9.67, 31.99], [-12.15, 6.83, 31.99], [-12.11, 6.9, 28.95], [-3.51, 9.72, 29.0], [-3.86, 10.2, 26.06], [-12.33, 7.29, 25.46]], "largest_force_eV_per_A": 0.065}, "notes_on_the_results": {"warnings": ["ZnS's bare levels, and so the dipole, are those of its partly filled plane, and may be far from a real surface's. So may the line-up, where the crystals hardly bond.", "The joined cell has rearranged, moving an atom of Zn in ZnS by 1.8 Å, and another search could end elsewhere."]}, "run_times": ["structure search with the learned potential PET-MAD and D3 (252 atoms): 515 s on 16 vCPUs (AMD EPYC).", "r²SCAN+rVV10 potentials and edges of a bulk crystal in our DFT code, 2 runs (2 atoms): 4 to 5 s each on 16 vCPUs (AMD EPYC).", "HSE06 band edges of a bulk crystal in our DFT code, 2 runs (2 atoms): 5 to 9 s each on 16 vCPUs (AMD EPYC, Intel Xeon).", "r²SCAN+rVV10 relaxation of a slab in our DFT code, 5 runs (112 to 252 atoms): 61 to 832 s each on 16 vCPUs (AMD EPYC).", "r²SCAN+rVV10 single point of a slab in our DFT code, 5 runs (112 to 252 atoms): 33 to 487 s each on 16 vCPUs (AMD EPYC, Intel Xeon)."]}